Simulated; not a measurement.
{"formula": "Cs3K2CuP2", "space_group": "R-3m", "property": "effective masses", "method": {"name": "r²SCAN+rVV10 without spin–orbit coupling or phonons, as the bare bands' conductivity masses, averaged over each edge's carriers at 300 K", "program": "The DFT code and BoltzTraP2 26.3.1", "known_error": "In our tests against HSE06 with spin–orbit coupling, r²SCAN's mean masses were 8% off for the electrons of 12 semiconductors and 13% off for the holes of nine, which were mostly too light."}, "notes": ["A carrier's mass is the harmonic mean over directions.", "The distance to the next band is the least at one k-point, among the states within 0.1 eV of the edge.", "Coordinates of k are in the reciprocal axes of the conventional cell.", "The remaining notes are on the crystal's structure and ground state.", "The gap in r²SCAN+rVV10 is typically 20 to 30% too narrow, by our tests."], "values": {"electron_mass_mₑ": 0.52, "electron_masses_by_direction_mₑ": {"in the ab plane": 0.6, "along c": 0.42}, "electron_density_of_states_mass_mₑ": 0.91, "effective_density_of_conduction_states_at_300_K_per_cm3": 2.2e+19, "conduction_bottom_at": "zone-boundary point k = (0, 0, 1.5)", "distance_to_the_next_conduction_band_eV": 0.0, "hole_mass_mₑ": 1.7, "hole_masses_by_direction_mₑ": {"in the ab plane": 2.3, "along c": 1.1}, "hole_density_of_states_mass_mₑ": 7.4, "effective_density_of_valence_states_at_300_K_per_cm3": 5.1e+20, "valence_top_at": "zone-boundary point k = (0.5, 0, 0.5)", "distance_to_the_next_valence_band_eV": 0.0}, "structure": {"cell": {"a": 5.884, "c": 25.954}, "sites": [["Cs", "3a", 0, 0, 0], ["Cs", "6c", 0, 0, 0.1406], ["K", "6c", 0, 0, 0.2862], ["Cu", "3b", 0, 0, 0.5], ["P", "6c", 0, 0, 0.414]], "relaxed_in": "r²SCAN+rVV10", "starting_structure": "a guess, made by putting other elements into another crystal's structure, and relaxing or resizing it with learned potentials"}, "ground_state": {"method": "r²SCAN+rVV10", "program": "dft", "energy_above_hull_meV_per_atom": 0, "magnetic_order": "none"}, "notes_on_the_results": {"notes": ["Two bands meet at the conduction bottom, to within 5 meV."]}, "run_times": {"this_property": ["r²SCAN+rVV10 single point with band energies (8 atoms, 32 k-points, bands at 28 k-points): 6 s on 4 vCPUs (Intel Xeon).", "r²SCAN+rVV10 single point with band energies, 5 runs (8 atoms, 32 k-points): from 6 s to 14 s (both of those: bands at 320 k-points) on 16 vCPUs, summing to 54 s.", "BoltzTraP2, band interpolation and Boltzmann transport (8 atoms, 4 bands, 575 irreducible k-points): 18 s on 4 vCPUs (AMD EPYC).", "Together these used 16 vCPU-minutes."]}}